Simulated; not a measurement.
{"series": "Reactions with SiH4 in the gas: exchange of ligands, by its Si–H, at a precursor's CH3O", "what_changes": "the precursor, which may be a fragment of one or the product of its earlier exchanges, and may never have been made", "about": "These values are gathered from the members' own records, and the series may have further members that aren't given here. A pair of members is compared in the methods that have both. The methods disagree on it if two put it in opposite orders, each by more than any stated margin, and it's otherwise too close to tell if one is within that margin. Signs are counted likewise. A percentage is null where the mean size is within the margin. Agreement between methods doesn't show that they're right.", "quantities": [{"quantity": "the reaction's enthalpy at 298 K, in kJ/mol", "methods_and_checks": ["Single points in def2-TZVPD in PySCF, on ωB97X-D3(BJ) structures (or in a few cases ωB97X-V's) that the learned potential OrbMol-v2 proposed, with harmonic thermal terms. Each is one reaction of free molecules in the gas, which was listed by rule, and the pair may react faster in another way. Against measurements on small molecules, ωB97M-V missed three of our five marks. Its reaction enthalpies are off by 7 kJ/mol on average (8%) in 27 cases with no transition metal, which passed, and by 20 (24%) in 14 with one, which missed. Its 16 rates of abstraction are off threefold on average, which passed. Its 12 other rates are off twentyfold, and their changes between like cases by 106%, which missed. The worst are its only two of transition metals: Ti(NMe2)4 with NH3 is ten million times too slow, for no known reason, and Fe(CO)4 with H2, which changes spin, 20,000 times too fast. Its 20 activation energies are off by 7 kJ/mol (42%), which missed. In that order CCSD(T), which lacks that Ti case, is off by 6%, 16%, elevenfold, eightfold and 21%. Four more cases have no calculated rate. Nearly all the rates are of silanes and germanes, and none is of Mo, W, Ru, Rh or Ir, nor of an exchange between centres, a silylation, an addition to an oxo or a transfer of O."], "members": [{"member": "HfH(CH3O)3 + SiH4 → HfH2(CH3O)2 + SiH3OCH3", "ωB97M-V": 97.7, "PW6B95-D3(BJ)": 103.5, "PBE0-D3(BJ)": 103.0, "r²SCAN-D4": 105.5}, {"member": "HfH2(CH3O)2 + SiH4 → HfH3(CH3O) + SiH3OCH3", "ωB97M-V": 118.9, "PW6B95-D3(BJ)": 124.1, "PBE0-D3(BJ)": 123.7, "r²SCAN-D4": 126.5}, {"member": "HfH3(CH3O) + SiH4 → HfH4 + SiH3OCH3", "ωB97M-V": 138.6, "PW6B95-D3(BJ)": 143.3, "PBE0-D3(BJ)": 142.9, "r²SCAN-D4": 146.1}, {"member": "SiH(OCH3)3 + SiH4 → SiH2(OCH3)2 + SiH3OCH3", "note": "Its own record has doubts.", "ωB97M-V": 36.4, "PW6B95-D3(BJ)": 35.4, "PBE0-D3(BJ)": 35.5, "r²SCAN-D4": 37.9}, {"member": "SiH2(OCH3)2 + SiH4 → SiH3OCH3 + SiH3OCH3", "note": "Its own record has doubts.", "ωB97M-V": 30.3, "PW6B95-D3(BJ)": 29.4, "PBE0-D3(BJ)": 29.5, "r²SCAN-D4": 30.5}, {"member": "TaH(CH3O)4 + SiH4 → TaH2(CH3O)3 + SiH3OCH3", "ωB97M-V": 64.3, "PW6B95-D3(BJ)": 66.6, "PBE0-D3(BJ)": 66.9, "r²SCAN-D4": 70.8}, {"member": "TaH2(CH3O)3 + SiH4 → TaH3(CH3O)2 + SiH3OCH3", "ωB97M-V": 55.2, "PW6B95-D3(BJ)": 63.0, "PBE0-D3(BJ)": 62.5, "r²SCAN-D4": 73.9}, {"member": "TaH3(CH3O)2 + SiH4 → TaH4(CH3O) + SiH3OCH3", "ωB97M-V": 124.2, "PW6B95-D3(BJ)": 128.2, "PBE0-D3(BJ)": 126.6, "r²SCAN-D4": 128.2}], "agreement": {"margin": 4.0, "all methods": {"on_each_member's_sign": {"agree": 8, "disagree": 0}, "on_each_pair's_order": {"agree": 26, "disagree": 0, "too_close_to_tell": 2}}, "PW6B95-D3(BJ) against ωB97M-V": {"on_each_member's_sign": {"agree": 8, "disagree": 0}, "on_each_pair's_order": {"agree": 27, "disagree": 0, "too_close_to_tell": 1}, "mean_difference": 3.49, "mean_absolute_difference_as_percent_of_the_mean_size": 4.8, "mean_absolute_difference_in_changes_between_members_as_percent_of_their_mean_size": 7.4}, "PBE0-D3(BJ) against ωB97M-V": {"on_each_member's_sign": {"agree": 8, "disagree": 0}, "on_each_pair's_order": {"agree": 27, "disagree": 0, "too_close_to_tell": 1}, "mean_difference": 3.13, "mean_absolute_difference_as_percent_of_the_mean_size": 4.3, "mean_absolute_difference_in_changes_between_members_as_percent_of_their_mean_size": 6.8}, "r²SCAN-D4 against ωB97M-V": {"on_each_member's_sign": {"agree": 8, "disagree": 0}, "on_each_pair's_order": {"agree": 26, "disagree": 0, "too_close_to_tell": 2}, "mean_difference": 6.72, "mean_absolute_difference_as_percent_of_the_mean_size": 8.1, "mean_absolute_difference_in_changes_between_members_as_percent_of_their_mean_size": 12.2}}}, {"quantity": "the enthalpy of the fastest path's highest saddle over the free reactants at 298 K, in kJ/mol", "methods_and_checks": ["Single points in def2-TZVPD in PySCF, on ωB97X-D3(BJ) structures (or in a few cases ωB97X-V's) that the learned potential OrbMol-v2 proposed, with harmonic thermal terms. Each is one reaction of free molecules in the gas, which was listed by rule, and the pair may react faster in another way. Against measurements on small molecules, ωB97M-V missed three of our five marks. Its reaction enthalpies are off by 7 kJ/mol on average (8%) in 27 cases with no transition metal, which passed, and by 20 (24%) in 14 with one, which missed. Its 16 rates of abstraction are off threefold on average, which passed. Its 12 other rates are off twentyfold, and their changes between like cases by 106%, which missed. The worst are its only two of transition metals: Ti(NMe2)4 with NH3 is ten million times too slow, for no known reason, and Fe(CO)4 with H2, which changes spin, 20,000 times too fast. Its 20 activation energies are off by 7 kJ/mol (42%), which missed. In that order CCSD(T), which lacks that Ti case, is off by 6%, 16%, elevenfold, eightfold and 21%. Four more cases have no calculated rate. Nearly all the rates are of silanes and germanes, and none is of Mo, W, Ru, Rh or Ir, nor of an exchange between centres, a silylation, an addition to an oxo or a transfer of O."], "members": [{"member": "HfH(CH3O)3 + SiH4 → HfH2(CH3O)2 + SiH3OCH3", "ωB97M-V": 45.8, "PW6B95-D3(BJ)": 44.8, "PBE0-D3(BJ)": 43.3, "r²SCAN-D4": 44.7}, {"member": "HfH2(CH3O)2 + SiH4 → HfH3(CH3O) + SiH3OCH3", "ωB97M-V": 57.0, "PW6B95-D3(BJ)": 53.3, "PBE0-D3(BJ)": 51.5, "r²SCAN-D4": 51.8}, {"member": "HfH3(CH3O) + SiH4 → HfH4 + SiH3OCH3", "ωB97M-V": 69.9, "PW6B95-D3(BJ)": 66.5, "PBE0-D3(BJ)": 64.5, "r²SCAN-D4": 66.6}, {"member": "SiH(OCH3)3 + SiH4 → SiH2(OCH3)2 + SiH3OCH3", "note": "Its own record has doubts.", "ωB97M-V": 103.0, "PW6B95-D3(BJ)": 94.8, "PBE0-D3(BJ)": 94.2, "r²SCAN-D4": 95.7}, {"member": "SiH2(OCH3)2 + SiH4 → SiH3OCH3 + SiH3OCH3", "note": "Its own record has doubts.", "ωB97M-V": 102.4, "PW6B95-D3(BJ)": 94.0, "PBE0-D3(BJ)": 92.5, "r²SCAN-D4": 94.0}, {"member": "TaH(CH3O)4 + SiH4 → TaH2(CH3O)3 + SiH3OCH3", "ωB97M-V": 34.1, "PW6B95-D3(BJ)": 27.6, "PBE0-D3(BJ)": 31.0, "r²SCAN-D4": 35.2}, {"member": "TaH3(CH3O)2 + SiH4 → TaH4(CH3O) + SiH3OCH3", "ωB97M-V": 50.4, "PW6B95-D3(BJ)": 48.3, "PBE0-D3(BJ)": 45.9, "r²SCAN-D4": 48.4}], "agreement": {"margin": 4.0, "all methods": {"on_each_member's_sign": {"agree": 7, "disagree": 0}, "on_each_pair's_order": {"agree": 18, "disagree": 0, "too_close_to_tell": 3}}, "PW6B95-D3(BJ) against ωB97M-V": {"on_each_member's_sign": {"agree": 7, "disagree": 0}, "on_each_pair's_order": {"agree": 19, "disagree": 0, "too_close_to_tell": 2}, "mean_difference": -4.76, "mean_absolute_difference_as_percent_of_the_mean_size": 7.2, "mean_absolute_difference_in_changes_between_members_as_percent_of_their_mean_size": 11.0}, "PBE0-D3(BJ) against ωB97M-V": {"on_each_member's_sign": {"agree": 7, "disagree": 0}, "on_each_pair's_order": {"agree": 19, "disagree": 0, "too_close_to_tell": 2}, "mean_difference": -5.67, "mean_absolute_difference_as_percent_of_the_mean_size": 8.6, "mean_absolute_difference_in_changes_between_members_as_percent_of_their_mean_size": 10.2}, "r²SCAN-D4 against ωB97M-V": {"on_each_member's_sign": {"agree": 7, "disagree": 0}, "on_each_pair's_order": {"agree": 18, "disagree": 0, "too_close_to_tell": 3}, "mean_difference": -3.74, "mean_absolute_difference_as_percent_of_the_mean_size": 6.1, "mean_absolute_difference_in_changes_between_members_as_percent_of_their_mean_size": 13.0}}}]}